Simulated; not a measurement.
{"property": "how strain changes a point defect's energies", "host": "zinc-blende ZnS", "formula": "ZnS", "defect": "Na on a site of Zn paired with a vacancy of Zn", "symbol": "Na_Zn–v_Zn", "method": "Plane-wave PAW DFT, in a supercell of 256 sites with one k-point away from Γ, Gaussian smearing of 0.01 eV and no symmetry, at 0 K and without vibrations, dispersion or spin–orbit coupling. Each charge starts from its own lowest site, structure and spin, which a search of many sites, rebonded shapes and random moves had found in r²SCAN and HSE06, without strain and with an older build. Other low shapes or spins were tried again here, and any that came lower was taken. HSE06 relaxed the atoms to 0.005 eV/Å without strain, and to 0.01 at each strain of the series. DD-r²SCAN and r²SCAN each moved the atoms again, without strain. Each method has its own lattice and elastic constants, and its cutoff's middle is 390 eV in HSE06, 450 eV in DD-r²SCAN and 450 eV in r²SCAN. DD-r²SCAN is a dielectric-dependent global hybrid on r²SCAN, whose 18.4% of exact exchange is the inverse of r²SCAN's optical permittivity. G₀W₀ gives only the slope of the host's gap, on r²SCAN's orbitals and lattice and among 6×6×6 k-points. Each relaxed cell was searched for lower electronic states. A strained one starts from the unstrained structure and magnetic order, so another form may come lower under strain. Dipoles come from the stress less the perfect supercell's, averaged over the defect's own symmetry. Charged formation energies have Kumagai and Oba's correction, with r²SCAN's static permittivity and its slope in the strain. Their dipoles take the band edge's own slope, in place of the program's estimated offset.", "known_error": "Against measurements, and as a share of their mean size, HSE06 missed the volumes of 12 dopants in Si, Ge, GaAs and diamond by 20% on average, the pressure shifts of 16 levels in Si, Ge, GaAs and InP by 19%, and the traceless dipoles of 6 defects in Si and diamond by 26%, with every clear sign right. Most of those levels' shifts are largely the band's own. No other host was checked, and so no oxide or nitride.", "definitions": "Strain and stress are positive in tension. The conventional cell's a lies along x and its b in the plane of x and y, and tensors are listed as xx, yy, zz, yz, xz and xy. The elastic dipole is minus the formation energy's slope in the strain, with the atoms' chemical potentials fixed. The relaxation volume is that energy's slope in the pressure, where 1 Å³ is 6.24 meV/GPa. It's the crystal's change of volume at a fixed number of sites. An atom's listed neighbours are only its nearest, and may leave out bonds that are over about a tenth longer. So these volumes and the series leave out the new site that a vacancy's atom may take elsewhere, which its formation volume and enthalpy would include. A charged defect's values depend on where its electrons go, and have the Fermi level tied to the valence band's top unless they name the conduction band. Where a strain splits either edge, dipoles and slopes take its mean, while the series takes the highest valence state and the lowest conduction one. Under biaxial strain the crystal is a film on the named plane with a free face, and under uniaxial stress a bar along the named direction with free sides, both by linear elasticity. Slopes are for the printed orientation under each equivalent plane or direction. The series takes at each sign the one that lowers the energy most, as if the defect could turn. Each charge is oriented and turned by itself, so the difference of two charges' printed slopes needn't be a level's.", "notes": ["At the charge -3: In the search this pair lay above its separated parts at every Fermi level, so it isn't bound, and would last only while they can't move.", "By the search it can also take the charge 0, at which it wasn't strained.", "In HSE06 the correction for the charge's images gives +5 Å³ of the relaxation volume of the charge -3, which is less sure for that."], "host_crystal": {"space_group": "F-43m", "a_b_c_Å": {"HSE06": [5.425, 5.425, 5.425], "DD-r²SCAN": [5.393, 5.393, 5.393], "r²SCAN": [5.39, 5.39, 5.39]}, "volume_per_atom_Å3": {"HSE06": 19.96, "DD-r²SCAN": 19.61, "r²SCAN": 19.58}, "bulk_modulus_GPa": {"HSE06": 75, "DD-r²SCAN": 80, "r²SCAN": 79}, "elastic_constants_in_HSE06_GPa": {"C11": 103, "C12": 61, "C44": 48}, "band_gap_eV": {"HSE06": 3.28, "DD-r²SCAN": 3.93, "r²SCAN": 2.71}, "gap_under_pressure_meV_per_GPa": {"HSE06": 63.2, "DD-r²SCAN": 61.6, "r²SCAN": 58.5, "G₀W₀": 63.8}, "dipole_to_add_per_unit_charge_for_the_conduction_band_in_HSE06_eV": [4.7, 4.7, 4.7, 0.0, 0.0, 0.0]}, "states": [{"charge": -1, "net_spin_μB": 0, "structure_in_HSE06": {"point_group_within_0.04_Å": "m", "in_words": "One Na lies between the sites, with 3 S at 2.63 to 2.71 Å, 2 S at 2.90 Å and 2 Zn at 3.00 Å. A site of Zn, which in the perfect crystal has 4 neighbours at a mean 2.35 Å, is empty, with 1 S at 2.19 Å, 2 S at 2.44 Å and 1 S at 3.33 Å from its middle. A site of Zn, which in the perfect crystal has 4 neighbours at a mean 2.35 Å, is empty, with 2 S at 1.93 to 2.02 Å and 2 S at 2.38 Å from its middle. The host's other largest moves are S by 0.99 Å, S by 0.86 Å and Zn by 0.50 Å.", "nearest_atoms_Å": ["Na 0.43 0.09 -0.09", "S -1.81 -2.17 2.17", "S -1.96 -0.69 0.69", "S -1.51 2.56 -2.56", "S 1.20 0.00 2.71", "S 1.20 -2.71 0.00", "S 1.22 2.67 0.11", "S 1.22 -0.11 -2.67", "Zn 2.59 -1.51 -1.42", "Zn 2.59 1.42 1.51", "Zn 0.14 -4.37 4.37"]}, "Bader_charges_and_volumes_in_HSE06": "Na +0.85 e and 9.1 Å³; the perfect host's S -0.98 e and 26.7 Å³; the perfect host's Zn +0.98 e and 13.2 Å³", "elastic_dipole_eV": {"HSE06": [6.7, 0.0, 0.0, 4.8, -0.6, 0.6], "DD-r²SCAN": [6.3, -0.6, -0.6, 5.1, -0.9, 0.9], "r²SCAN": [6.0, -0.7, -0.7, 5.1, -1.0, 1.0]}, "relaxation_volume_Å3": {"HSE06": 4.8, "DD-r²SCAN": 3.4, "r²SCAN": 3.1}, "relaxation_volume_with_the_Fermi_level_at_the_conduction_band_Å3": {"HSE06": -5.3, "DD-r²SCAN": -6.5, "r²SCAN": -6.3}, "slopes_of_the_formation_energy": {"meV_per_%_of_biaxial_strain": {"(0 0 1), (0 1 0)": {"HSE06": -67, "DD-r²SCAN": -64, "r²SCAN": -62}, "(1 0 0)": {"HSE06": 79, "DD-r²SCAN": 87, "r²SCAN": 87}}, "meV_per_%_of_strain_under_uniaxial_stress": {"[1 1 0], [1 0 -1]": {"HSE06": -40, "DD-r²SCAN": -41, "r²SCAN": -41}, "[1 -1 0], [1 0 1]": {"HSE06": -29, "DD-r²SCAN": -24, "r²SCAN": -22}, "[0 1 1]": {"HSE06": -7, "DD-r²SCAN": -5, "r²SCAN": -5}, "[0 1 -1]": {"HSE06": 87, "DD-r²SCAN": 95, "r²SCAN": 94}}}}, {"charge": -3, "net_spin_μB": 0, "structure_in_HSE06": {"point_group_within_0.04_Å": "m", "in_words": "One Na has 4 S at 2.53 to 2.64 Å, and lies 0.21 Å from a site of Zn, which in the perfect crystal has 4 neighbours at a mean 2.35 Å. A site of Zn, which in the perfect crystal has 4 neighbours at a mean 2.35 Å, is empty, with 1 S at 2.12 Å and 3 S at 2.31 to 2.33 Å from its middle. The host's other largest moves are S by 0.39 Å.", "nearest_atoms_Å": ["Na -1.28 -0.02 1.28", "S 0.20 -1.45 -0.20", "S -0.05 1.36 -2.60", "S 2.60 1.36 0.05", "S 2.64 -1.31 -2.64", "S 0.06 1.51 2.91", "S -2.91 1.51 -0.06", "S -2.87 -1.42 2.87"]}, "Bader_charges_and_volumes_in_HSE06": "Na +0.83 e and 9.0 Å³", "elastic_dipole_eV": {"HSE06": [2.8, 3.8, 2.8, 0.5, 0.5, -0.5], "DD-r²SCAN": [2.3, 3.2, 2.3, 0.5, 0.4, -0.5], "r²SCAN": [1.9, 2.7, 1.9, 0.5, 0.4, -0.5]}, "relaxation_volume_Å3": {"HSE06": 6.7, "DD-r²SCAN": 5.3, "r²SCAN": 4.4}, "relaxation_volume_with_the_Fermi_level_at_the_conduction_band_Å3": {"HSE06": -23.7, "DD-r²SCAN": -24.4, "r²SCAN": -23.7}, "slopes_of_the_formation_energy": {"meV_per_%_of_biaxial_strain": {"(0 0 1), (1 0 0)": {"HSE06": -33, "DD-r²SCAN": -28, "r²SCAN": -24}, "(0 1 0)": {"HSE06": -12, "DD-r²SCAN": -8, "r²SCAN": -4}}, "meV_per_%_of_strain_under_uniaxial_stress": {"[1 1 0], [0 1 -1], [1 0 1]": {"HSE06": -11, "DD-r²SCAN": -9, "r²SCAN": -7}, "[1 -1 0], [0 1 1]": {"HSE06": -22, "DD-r²SCAN": -19, "r²SCAN": -17}, "[1 0 -1]": {"HSE06": -1, "DD-r²SCAN": 0, "r²SCAN": 2}}}}], "levels": [{"transition": "(-1/-3)", "above_the_valence_band_eV": {"HSE06": 1.88, "DD-r²SCAN": 2.03, "r²SCAN": 1.31}, "growth_of_its_distance_from_the_valence_band_meV_per_GPa": {"HSE06": 6, "DD-r²SCAN": 6, "r²SCAN": 4}, "growth_of_its_distance_from_the_conduction_band_meV_per_GPa": {"HSE06": 57, "DD-r²SCAN": 56, "r²SCAN": 54}}], "agreement_of_the_methods": "Each of the defect's volumes and slopes has 3 methods. Of the 15 that aren't close to zero, they agree on every sign, and their range is a median 21% of the largest size. They agree on the order of the charges' volumes.", "series_in_HSE06": {"hydrostatic_pressure": {"volume_change_%": [-1.5, 0.0, 1.5], "pressure_GPa": [1.16, 0.0, -1.09], "band_gap_eV": [3.355, 3.284, 3.213], "charge_-1": {"change_in_formation_energy_meV": [22, 0, -43], "mean_distance_from_Na_to_its_5_nearest_S_Å": [2.746, 2.769, 2.793], "mean_distance_from_an_empty_site_of_Zn_to_its_neighbours_Å": [2.357, 2.386, 2.416]}, "charge_-3": {"change_in_formation_energy_meV": [32, 0, -54], "mean_distance_from_Na_to_its_4_nearest_S_Å": [2.577, 2.594, 2.611], "mean_distance_from_an_empty_site_of_Zn_to_its_neighbours_Å": [2.223, 2.266, 2.308]}, "(-1/-3)_above_the_valence_band_eV": [1.885, 1.881, 1.875]}, "biaxial_strain_on_(0 0 1)_unless_another_is_named": {"strain_%": [-2.0, -1.0, 0.0, 1.0, 2.0], "stress_GPa": [-1.97, -0.95, 0.0, 0.9, 1.75], "volume_change_per_unit_strain": 0.82, "band_gap_eV": [3.3, 3.295, 3.284, 3.194, 3.108], "rise_of_the_valence_top_beyond_its_mean_slope_meV": [58, 27, 0, 50, 95], "what_spin–orbit_coupling_would_add_to_that_rise_meV": [-1, -1, 0, -14, -19], "charge_-1": {"plane": ["(1 0 0)", "(1 0 0)", null, "(0 0 1)", "(0 0 1)"], "change_in_formation_energy_meV": [-258, -117, 0, -122, -251], "mean_distance_from_Na_to_its_5_nearest_S_Å": [2.736, 2.751, 2.769, 2.78, 2.793], "mean_distance_from_an_empty_site_of_Zn_to_its_neighbours_Å": [2.366, 2.375, 2.386, 2.406, 2.426]}, "charge_-3": {"plane": ["(0 1 0)", "(0 1 0)", null, "(0 0 1)", "(0 0 1)"], "change_in_formation_energy_meV": [-187, -81, 0, -189, -382], "mean_distance_from_Na_to_its_4_nearest_S_Å": [2.578, 2.586, 2.594, 2.604, 2.615], "mean_distance_from_an_empty_site_of_Zn_to_its_neighbours_Å": [2.237, 2.25, 2.266, 2.293, 2.32]}, "(-1/-3)_above_the_valence_band_eV": [1.916, 1.899, 1.881, 1.847, 1.815]}, "uniaxial_stress_along_[1 1 0]_unless_another_is_named": {"strain_%": [-1.0, 0.0, 1.0], "stress_GPa": [-0.96, 0.0, 0.93], "volume_change_per_unit_strain": 0.42, "band_gap_eV": [3.26, 3.284, 3.237], "rise_of_the_valence_top_beyond_its_mean_slope_meV": [42, 0, 25], "what_spin–orbit_coupling_would_add_to_that_rise_meV": [-13, 0, -5], "charge_-1": {"direction": ["[0 1 -1]", null, "[1 1 0]"], "change_in_formation_energy_meV": [-134, 0, -68], "mean_distance_from_Na_to_its_5_nearest_S_Å": [2.764, 2.769, 2.78], "mean_distance_from_an_empty_site_of_Zn_to_its_neighbours_Å": [2.383, 2.386, 2.397]}, "charge_-3": {"direction": ["[1 0 -1]", null, "[1 -1 0]"], "change_in_formation_energy_meV": [-130, 0, -102], "mean_distance_from_Na_to_its_4_nearest_S_Å": [2.59, 2.594, 2.601], "mean_distance_from_an_empty_site_of_Zn_to_its_neighbours_Å": [2.261, 2.266, 2.28]}, "(-1/-3)_above_the_valence_band_eV": [1.883, 1.881, 1.864]}}, "run_times": ["r²SCAN relaxation and search for lower states of the perfect supercell, in the DFT code (256 atoms): 191 s on 32 vCPUs (AMD EPYC).", "r²SCAN relaxation, in the DFT code, 5 runs (255 atoms): 137 to 385 s each on 16 vCPUs (AMD EPYC 9755).", "HSE06 relaxation and search for lower states of the perfect supercell, in the DFT code (256 atoms): 50 s on one H200.", "HSE06 relaxation and search for lower states, in the DFT code, 2 runs (255 atoms): 64 to 72 s each on one H100.", "HSE06 relaxations and searches for lower states under strain of the perfect supercell, in the DFT code, 7 runs (256 atoms): 87 to 180 s each on one H200.", "HSE06 relaxations and searches for lower states under strain of the perfect supercell, in the DFT code (256 atoms): 100 s on one H100.", "HSE06 relaxations and searches for lower states under strain, in the DFT code, 2 runs (255 atoms): 408 to 414 s each on one H100.", "DD-r²SCAN relaxation and search for lower states of the perfect supercell, in the DFT code (256 atoms): 86 s on one H200.", "DD-r²SCAN relaxation and search for lower states, in the DFT code, 2 runs (255 atoms): 88 to 98 s each on one H100.", "r²SCAN relaxation and search for lower states, in the DFT code, 2 runs (255 atoms): 247 to 253 s each on 32 vCPUs (AMD EPYC 9755)."]}